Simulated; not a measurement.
{"formula": "Zr3VSe6", "space_group": "R-3", "property": "plasma frequency and Fermi velocity", "method": {"name": "r²SCAN", "program": "The DFT code and BoltzTraP2 26.3.1", "known_error": "In our tests on 28 metals, its plasma frequencies missed the measured ones by 13% in the median and were mostly too high, most of all in the magnets Fe and FeSn, at 1.7 and 2.6 times the measured."}, "notes": ["BoltzTraP2 interpolated the bands from 228 irreducible k-points. The sums over the Fermi surface are at 300 K, without spin–orbit coupling. The plasma frequency is Drude's, unscreened. All electrons are taken to have one mean free path λ, which isn't calculated. Correlations that make electrons heavier are left out.", "These are the figures of the magnetic order that is given, and can change much with that order.", "The remaining notes are on the crystal's structure and ground state.", "Without a U, r²SCAN can turn an insulating sulfide or selenide with moments into a metal, as r²SCAN did GaV₄S₈ in our tests, though most such metals had no gap in HSE06 either.", "r²SCAN can give a metal moments that are too large, or that the real one lacks, and can choose the wrong order."], "structure": {"cell": {"a": 6.476, "c": 18.942}, "sites": [["Zr", "3a", 0, 0, 0], ["Zr", "6c", 0, 0, 0.3304], ["V", "3b", 0, 0, 0.5], ["Se", "18f", 0.0017, 0.3382, 0.2465]], "relaxed_in": "r²SCAN", "starting_structure": "a guess, made by putting other elements into another crystal's structure, and relaxing or resizing it with learned potentials"}, "values": {"plasma_frequency_eV": 2.75, "rms_fermi_velocity_1e5_m_per_s": 4.1, "resistivity_times_mean_free_path_1e-16_ohm_m2": 26.9, "lowest_plasma_frequency_eV": 0.68, "highest_plasma_frequency_eV": 3.33, "resistivity_times_mean_free_path_along_best_axis_1e-16_ohm_m2": 18.3, "resistivity_times_mean_free_path_along_worst_axis_1e-16_ohm_m2": 428}, "ground_state": {"method": "r²SCAN", "program": "dft", "energy_above_hull_meV_per_atom": 0, "magnetic_order": "antiferromagnetic"}, "notes_on_the_results": {"notes": ["The plasma frequency is 3.33 eV in the ab plane and 0.68 along c, with a root mean square of 2.75. On their own k-mesh, these sums have 0.39 states per eV and atom at the Fermi level.", "The resistivity times λ is 18.3 × 10⁻¹⁶ Ω m² in the ab plane and 428 along c, with a harmonic mean of 26.9."]}, "run_times": {"this_property": ["r²SCAN single point with band energies, 5 runs (20 atoms, 256 k-points, spin-polarised): from 59 s (bands at 35 k-points) to 3.3 min (bands at 320 k-points) on 16 vCPUs (AMD EPYC), summing to 11 min.", "BoltzTraP2, band interpolation and Boltzmann transport, 3 runs (20 atoms, 12 bands): from 4 s (35 irreducible k-points) to 5 s (86 irreducible k-points) on 4 vCPUs (AMD EPYC), summing to 13 s.", "Together these used 2.9 vCPU-hours."]}}